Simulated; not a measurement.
{"property": "nucleation of a metal on a surface: a small cluster, flat against heaped", "metal": "Re", "atoms": 6, "substrate": "monolayer WS₂", "series": ["Re clusters on monolayer WS₂, by the number of atoms", "Clusters of 6 atoms on monolayer WS₂, by the metal", "Clusters of 6 Re atoms, by the substrate"], "slab": "It's one free-standing layer. Its cell has 48 atoms.", "method": "Plane-wave PAW DFT, with a dipole correction, a 2×2 k-mesh and 0.03 eV of Gaussian smearing, from which the energies are extrapolated to none. r²SCAN+rVV10 (cutoff 450 eV) chose the structures. PBEsol (420 eV) and rev-vdW-DF2 (420 eV) relaxed those again wherever they give a value, with no wider search. Each of these has its own lattice constant. HSE06+D3(BJ) (420 eV) gives single points on r²SCAN+rVV10's structures. In the DFT code each final energy had a search for lower electronic states with collinear spins, which doesn't try every magnetic order. There is no spin–orbit, zero-point or thermal term, and no vibrations were calculated. The free atom is in each method's lowest state, which needn't be the real atom's.", "search": "The learned potentials PET-MAD-S v1.6.0 and PET-OMat-S v1.0.0 (with D3) and a third one relaxed 490 random, grown and altered starts, and any that split or came within 4.3 Å of its periodic image was dropped. r²SCAN+rVV10 at 450 eV on a 1×1 k-mesh shifted off Γ began to relax 24 of their low structures, and went on with 3, of which 2 had the full settings. A potential also chose some of the relaxations' steps, but every structure here ends on DFT's own forces (at most 0.06 eV/Å, or 0.08 in the other relaxed methods). PBEsol's values for the flat cluster of 4 are from another structure, which another search had chosen, and which is 0.11 eV lower in that method. rev-vdW-DF2's values for the flat cluster of 4 are from another structure, which another search had chosen, and which is 0.09 eV lower in that method.", "definitions": "A cluster is heaped if an atom sits on top of others, or stands over 1.2 Å above one and clearly further from the slab, so an upright one counts. Any other is called flat, and can be tilted, puckered or even three-dimensional. Either may be a saddle. One under which a bond of the slab has parted counts apart, as reacted. Reactions, alloying and defects weren't searched for. But for their difference, the energies are of the lower of flat and heaped, and a positive binding is a gain.", "known_errors": "This method missed our own marks against measurements. In r²SCAN+rVV10, dimers' binding on metals had a median error of 47% (0.09 eV; always guessing the measured median gives 34%), too strong in 6 of 14, with the right sign in 10 of 11 changes over 0.1 eV. Lone atoms' binding, nearly all on metals, had a median error of 26% (0.53 eV; always guessing the measured median gives 15%), too strong in 21 of 26, with the right sign in 48 of 62 changes over 0.1 eV. Whether the flat cluster of six is the lower gave the observed wetting in 50 of 59 pairs, and wrongly said 'wets' in 9 and 'does not wet' in 0, while guessing that metals alone are wetted gets 50. No nitride, silica or passivated face was among these. A search of twice the effort from another seed, on 25 random pairs of this sort, ended over 0.1 eV lower for 8 of 129 structures and as much higher for 1 (by at most 1.2 eV, or 11% of that one's binding against free atoms). It found 6 forms that the first hadn't, and missed 3. With a denser mesh (and a metal one layer thicker) or a wider sheet, the binding per atom of 12 clusters of four against free atoms moved by at most 0.09 eV (2%). Heaped less flat moved by at most 0.11 eV (10% of its mean size), but for one case whose new search missed the lowest heap, by 2.0 eV.", "doubts": ["Some of these results are doubtful; see the notes after them."], "energies_eV": {"heaped less flat, for the whole cluster (positive if flat is lower)": {"r²SCAN+rVV10": -2.94, "PBEsol": -3.13, "rev-vdW-DF2": -2.62, "HSE06+D3(BJ)": -2.35}, "binding per atom, against lone adatoms": {"r²SCAN+rVV10": 3.51, "PBEsol": 3.53, "rev-vdW-DF2": 3.57, "HSE06+D3(BJ)": 3.15}, "binding of the last atom, against a lone adatom": {"r²SCAN+rVV10": 5.06, "PBEsol": 4.66, "rev-vdW-DF2": 4.79}, "energy per atom over the bulk metal": {"r²SCAN+rVV10": 3.31, "PBEsol": 3.24, "rev-vdW-DF2": 3.15}, "binding per atom, against free atoms": {"r²SCAN+rVV10": 4.65, "PBEsol": 5.55, "rev-vdW-DF2": 4.93, "HSE06+D3(BJ)": 4.23}, "binding against two clusters, of 4 and 2 atoms": {"r²SCAN+rVV10": 5.89, "PBEsol": 5.71, "rev-vdW-DF2": 5.62, "HSE06+D3(BJ)": 5.25}, "binding against two clusters, of 3 and 3 atoms": {"r²SCAN+rVV10": 6.46, "PBEsol": 6.12, "rev-vdW-DF2": 6.03}}, "agreement_on_the_sign": {"heaped less flat, for the whole cluster (positive if flat is lower)": "all 4 methods agree", "binding per atom, against lone adatoms": "all 4 methods agree"}, "structures_in_r²SCAN+rVV10": {"surface_cell_ang": [[12.68, 0.0], [6.34, 10.98]], "flat": {"shape": "planar", "raised_atoms": 0, "distances_between_neighbours_ang": [2.27, 2.27, 2.34, 2.36, 2.36, 2.46, 2.46, 2.82, 2.83], "each_atom's_nearest_in_the_slab_ang": ["S 2.31", "S 2.31", "S 2.26", "S 2.27", "S 2.34", "S 2.35"], "heights_over_the_clean_slab's_highest_atom_but_H_ang": [2.15, 2.2, 2.21, 2.22, 2.22, 2.2], "largest_move_of_a_slab_atom_but_H_ang": 0.17, "bader_charge_e": 1.26, "atoms'_Hirshfeld_moments_muB": [-0.1, 0.4, 0.7, 0.6, 0.4, 0.4], "moment_of_the_cell_muB": 2.0, "highest_filled_and_lowest_empty_level_on_the_mesh_from_the_vacuum_eV": [-4.68, -4.3], "binding_within_the_cluster_lifted_off_and_frozen_eV": 19.88, "binding_of_that_frozen_cluster_to_the_slab_eV": 5.09, "distance_to_its_periodic_image_ang": 7.6, "atoms_from_its_middle_ang": ["Re 0.34 -0.59 -0.05", "Re -0.83 1.43 0.00", "Re 1.57 1.96 0.01", "Re -2.47 -0.41 0.02", "Re -1.25 -2.33 0.02", "Re 2.64 -0.04 0.00"], "nearest_slab_atoms_ang": ["S 1.90 2.28 -2.20", "S -2.92 -0.51 -2.20", "S -1.26 2.20 -2.14", "S 0.33 -0.54 -2.36", "S -1.28 -3.21 -2.15", "S 3.44 -0.51 -2.16"]}, "heaped": {"shape": "three-dimensional", "raised_atoms": 3, "distances_between_neighbours_ang": [2.44, 2.44, 2.44, 2.45, 2.45, 2.45, 2.45, 2.45, 2.45, 2.62, 2.62, 2.63], "each_atom's_nearest_in_the_slab_ang": ["S 2.32, S 2.51, S 2.51", "S 2.32, S 2.51, S 2.51", "S 3.98", "S 3.97", "S 2.32, S 2.51, S 2.51", "S 3.97"], "heights_over_the_clean_slab's_highest_atom_but_H_ang": [1.53, 1.53, 3.49, 3.49, 1.53, 3.49], "largest_move_of_a_slab_atom_but_H_ang": 0.23, "bader_charge_e": 1.28, "atoms'_Hirshfeld_moments_muB": [0.1, 0.1, 0.8, 0.8, 0.1, 0.8], "moment_of_the_cell_muB": 4.0, "highest_filled_and_lowest_empty_level_on_the_mesh_from_the_vacuum_eV": [-3.86, -3.7], "binding_within_the_cluster_lifted_off_and_frozen_eV": 23.06, "binding_of_that_frozen_cluster_to_the_slab_eV": 4.85, "distance_to_its_periodic_image_ang": 10.1, "atoms_from_its_middle_ang": ["Re 1.31 -0.76 -0.98", "Re 0.00 1.51 -0.98", "Re 1.22 0.70 0.98", "Re 0.00 -1.41 0.98", "Re -1.31 -0.76 -0.98", "Re -1.22 0.71 0.98"], "nearest_slab_atoms_ang": ["S 0.00 0.00 -2.74", "S 1.59 2.78 -2.46", "S -1.58 2.78 -2.46", "S -1.61 -2.76 -2.46", "S -3.20 -0.02 -2.46", "S 3.20 -0.02 -2.46", "S 1.61 -2.76 -2.46", "W 0.00 1.88 -4.12", "W -1.63 -0.94 -4.12", "W 1.63 -0.94 -4.12"]}}, "states_in_HSE06+D3(BJ)": {"flat": {"moment_of_the_cell_muB": 2.0, "highest_filled_and_lowest_empty_level_on_the_mesh_from_the_vacuum_eV": [-4.78, -4.02]}, "heaped": {"moment_of_the_cell_muB": 4.0, "highest_filled_and_lowest_empty_level_on_the_mesh_from_the_vacuum_eV": [-3.81, -3.42]}, "clean slab": {"band_edges_from_the_vacuum_on_a_3x3_mesh_through_Gamma_eV": [-6.12, -3.79]}, "D3's_part_of_heaped_less_flat_which_can_jump_with_coordination_eV": 0.88}, "lone_adatom": {"binding_against_the_free_atom_eV": {"r²SCAN+rVV10": 1.14, "PBEsol": 2.02, "rev-vdW-DF2": 1.36, "HSE06+D3(BJ)": 1.08}, "in_r²SCAN+rVV10": {"each_atom's_nearest_in_the_slab_ang": ["S 2.23, S 2.23, S 2.23"], "heights_over_the_clean_slab's_highest_atom_but_H_ang": [1.25], "largest_move_of_a_slab_atom_but_H_ang": 0.06, "bader_charge_e": 0.58, "atoms'_Hirshfeld_moments_muB": [1.8], "moment_of_the_cell_muB": 3.0, "highest_filled_and_lowest_empty_level_on_the_mesh_from_the_vacuum_eV": [-4.87, -4.18]}}, "free_atom's_unpaired_electrons": {"r²SCAN+rVV10": 5.0, "PBEsol": 5.0, "rev-vdW-DF2": 5.0, "HSE06+D3(BJ)": 5.0}, "bulk_metal_cohesive_energy_eV": {"r²SCAN+rVV10": 7.96, "PBEsol": 8.79, "rev-vdW-DF2": 8.08}, "clean_slab_in_r²SCAN+rVV10": {"band_edges_from_the_vacuum_on_a_3x3_mesh_through_Gamma_eV": [-5.95, -3.98]}, "other_runs": "Those of the lone adatom, the clean slab and the other references are in this pair's record of two atoms, and each smaller cluster's in its own.", "notes_on_the_results": {"doubts": ["The lone adatom is only metastable. A separate search found one that stretches or opens a bond of the surface, and is more strongly bound by 1.65 eV in PBEsol (45% of its binding), 1.93 eV in rev-vdW-DF2 (59% of its binding) and 1.87 eV in r²SCAN+rVV10 (62% of its binding).", "With 2, 3 and 4 Re a reacted structure lies lower in r²SCAN+rVV10, so the intact ones that the energies use are only metastable.", "The program questioned the state or energy of the flat cluster in HSE06+D3(BJ) (dispersion_reference_change, unconfirmed_state)."]}, "run_times": ["relaxations with a learned potential, and not DFT, 5 runs (54 atoms): 1 to 20 s each on one shared H100.", "search for a cluster's structures on the learned potential PET-MAD-S v1.6.0 (54 atoms): 332 s on 8 vCPUs (AMD EPYC).", "search for a cluster's structures on the learned potential PET-OMat-S v1.0.0 (54 atoms): 329 s on 8 vCPUs (AMD EPYC).", "r²SCAN+rVV10 points of a first look at a cluster, in the DFT code, 10 runs (54 atoms): 196 to 709 s each on 8 vCPUs (AMD EPYC, Intel Xeon).", "r²SCAN+rVV10 points of a first look at a cluster (first steps chosen on PET-MAD-S v1.6.0, corrected to them), in the DFT code, 9 runs (54 atoms): 173 to 1,017 s each on 8 vCPUs (AMD EPYC, Intel Xeon).", "r²SCAN+rVV10 points of a first look at a cluster (first steps chosen on PET-OMat-S v1.0.0, corrected to them), in the DFT code, 5 runs (54 atoms): 171 to 659 s each on 8 vCPUs (AMD EPYC, Intel Xeon).", "r²SCAN+rVV10 points that relax a cluster (first steps chosen on PET-MAD-S v1.6.0, corrected to them), in the DFT code, 3 runs (54 atoms): 91 to 420 s each on 8 vCPUs (AMD EPYC, Intel Xeon).", "r²SCAN+rVV10 points that relax a cluster, with the search for lower states (first steps chosen on PET-MAD-S v1.6.0, corrected to them), in the DFT code, 2 runs (54 atoms): 244 to 545 s each on 16 vCPUs (AMD EPYC).", "PBEsol points that relax a cluster, with the search for lower states (first steps chosen on PET-MAD-S v1.6.0, corrected to them), in the DFT code, 2 runs (54 atoms): 174 to 176 s each on 16 vCPUs (AMD EPYC).", "rev-vdW-DF2 points that relax a cluster, with the search for lower states (first steps chosen on PET-MAD-S v1.6.0, corrected to them), in the DFT code, 2 runs (54 atoms): 187 to 357 s each on 16 vCPUs (AMD EPYC).", "HSE06+D3(BJ) single point of a cluster on its slab, with the search for lower states, in the DFT code, 2 runs (54 atoms): 1,696 to 2,295 s each on 32 vCPUs (AMD EPYC, AMD EPYC 9755).", "r²SCAN+rVV10 single points of a cluster lifted off its slab, with the search for lower states, in the DFT code, 2 runs (6 atoms): 218 to 447 s each on 8 vCPUs (AMD EPYC 9755)."]}